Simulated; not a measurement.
{"formula": "Na3Ca2NbO6", "space_group": "Fddd", "property": "band gap", "method": {"name": "HSE06, without phonons or spin–orbit coupling, but for the values that name the coupling", "program": "dft"}, "notes": ["Coordinates of k are in the reciprocal axes of the conventional cell."], "values": {"band_gap_eV": 5.32, "gap_type": "indirect", "valence_top_at": "zone-boundary point k = (0, 1, 1)", "conduction_bottom_at": "Γ", "least_direct_gap_eV": 5.38, "least_direct_gap_at": "Γ", "band_gap_with_spin_orbit_eV": 5.32}, "structure": {"origin_choice": 2, "cell": {"a": 6.573, "b": 9.45, "c": 19.595}, "sites": [["Na", "8a", 0.125, 0.125, 0.125], ["Na", "16g", 0.125, 0.125, 0.2885], ["Ca", "16g", 0.125, 0.125, 0.4557], ["Nb", "8b", 0.125, 0.125, 0.625], ["O", "16f", 0.125, 0.412, 0.125], ["O", "32h", 0.0911, 0.3711, 0.8012]], "relaxed_in": "r²SCAN", "starting_structure": "a guess, made by putting other elements into another crystal's structure, and relaxing or resizing it with learned potentials"}, "ground_state": {"method": "r²SCAN", "program": "dft", "energy_above_hull_meV_per_atom": 0, "band_gap_eV": 4.23, "magnetic_order": "none"}, "notes_on_the_results": {"notes": ["Spin–orbit coupling doesn't change the gap in r²SCAN on this structure, and so is taken not to change HSE06's."], "on_the_method": {"known_error": "In our tests on 35 oxides of early transition metals to which it gave over 4 eV, HSE06's gap was always wider than the measured one, mostly an edge of absorption, by 1.0 eV on average."}}, "run_times": {"this_property": ["HSE06 single point with band energies (24 atoms, 25 k-points, bands at 5 k-points): 41 s on 16 vCPUs (Intel Xeon).", "r²SCAN+SOC single point with band energies (24 atoms, 32 k-points, with a search for the band edges over many further k-points): 15 s on 16 vCPUs (Intel Xeon).", "Together these used 15 vCPU-minutes.", "Of these, the runs added for a study of the band edges with spin–orbit coupling (methods run: r²SCAN+SOC) used 4.0 vCPU-minutes.", "A calculation may also rest on runs that weren't added for it."]}}